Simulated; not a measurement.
{"formula": "Th2Ga2Te", "space_group": "R-3m", "property": "plasma frequency and Fermi velocity", "method": {"name": "r²SCAN+rVV10", "program": "The DFT code and BoltzTraP2 26.3.1", "known_error": "In our tests on 28 metals, its plasma frequencies missed the measured ones by 13% in the median and were mostly too high, most of all in the magnets Fe and FeSn, at 1.7 and 2.6 times the measured."}, "notes": ["BoltzTraP2 interpolated the bands from 3266 irreducible k-points. The sums over the Fermi surface are at 300 K, without spin–orbit coupling. The plasma frequency is Drude's, unscreened. All electrons are taken to have one mean free path λ, which isn't calculated. Correlations that make electrons heavier are left out."], "values": {"plasma_frequency_eV": 3.16, "rms_fermi_velocity_1e5_m_per_s": 4.68, "resistivity_times_mean_free_path_1e-16_ohm_m2": 24.9, "lowest_plasma_frequency_eV": 2.14, "highest_plasma_frequency_eV": 3.56, "resistivity_times_mean_free_path_along_best_axis_1e-16_ohm_m2": 20.5, "resistivity_times_mean_free_path_along_worst_axis_1e-16_ohm_m2": 43.6}, "structure": {"cell": {"a": 4.223, "c": 25.111}, "sites": [["Th", "6c", 0, 0, 0.4187], ["Ga", "6c", 0, 0, 0.1682], ["Te", "3a", 0, 0, 0]], "relaxed_in": "r²SCAN+rVV10", "starting_structure": "a guess, made by putting other elements into another crystal's structure, and relaxing or resizing it with learned potentials"}, "ground_state": {"method": "r²SCAN+rVV10", "program": "dft", "energy_above_hull_meV_per_atom": 0, "magnetic_order": "none"}, "notes_on_the_results": {"notes": ["The plasma frequency is 3.56 eV in the ab plane and 2.14 along c, with a root mean square of 3.16. On their own k-mesh, these sums have 0.45 states per eV and atom at the Fermi level.", "The resistivity times λ is 20.5 × 10⁻¹⁶ Ω m² in the ab plane and 43.6 along c, with a harmonic mean of 24.9."]}, "run_times": {"this_property": ["r²SCAN+rVV10 single point with band energies (5 atoms, 392 k-points, bands at 80 k-points): 13 s on 4 vCPUs (Intel Xeon).", "r²SCAN+rVV10 single point with band energies, 9 runs (5 atoms, 392 k-points): from 7 s (bands at 198 k-points) to 63 s (bands at 1,456 k-points) on 16 vCPUs, summing to 2.7 min.", "BoltzTraP2, band interpolation and Boltzmann transport, 4 runs (5 atoms, 5 bands): from 3 s (80 irreducible k-points) to 11 s (1,456 irreducible k-points) on 4 vCPUs (AMD EPYC), summing to 21 s.", "BoltzTraP2, band interpolation and Boltzmann transport (5 atoms, 5 bands, 3,266 irreducible k-points): 46 s on 32 vCPUs (AMD EPYC).", "Together these used 70 vCPU-minutes."]}}